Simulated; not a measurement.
{"formula": "Ac2MnO2Se2", "space_group": "P-4m2", "property": "effective masses", "method": {"name": "r²SCAN without spin–orbit coupling or phonons, as the bare bands' conductivity masses, averaged over each edge's carriers at 300 K", "program": "The DFT code and BoltzTraP2 26.3.1", "known_error": "We have no test on magnets, whose masses depend strongly on the functional."}, "notes": ["A carrier's mass is the harmonic mean over directions.", "The distance to the next band is the least at one k-point, among the states within 0.1 eV of the edge.", "Spin–orbit coupling on its heavy atoms can change the masses markedly.", "The moments are held in their order, which a real crystal may have lost at 300 K. Another order, even of nearly the same energy, can halve or double a heavy mass.", "The remaining notes are on the crystal's structure and ground state.", "With spin–orbit coupling a gap in r²SCAN is usually too narrow, so it needn't be nearer the real one than the gap without.", "r²SCAN can choose the wrong magnetic order, or give one to a crystal that really has none."], "caution": "The crystal's structure or ground state is in some doubt; see the notes after the results.", "values": {"electron_mass_mₑ": 0.77, "electron_masses_by_direction_mₑ": {"in the ab plane": 0.56, "along c": 3.2}, "electron_density_of_states_mass_mₑ": 0.88, "effective_density_of_conduction_states_at_300_K_per_cm3": 2.1e+19, "distance_to_the_next_conduction_band_of_its_spin_eV": 0.24, "hole_mass_mₑ": 2.6, "hole_masses_by_direction_mₑ": {"in the ab plane": 2.1, "along c": 5.9}, "hole_density_of_states_mass_mₑ": 7.2, "effective_density_of_valence_states_at_300_K_per_cm3": 4.8e+20, "distance_to_the_next_valence_band_of_its_spin_eV": 0.0}, "structure": {"cell": {"a": 4.169, "c": 9.233}, "sites": [["Mn", "1a", 0, 0, 0], ["Ac", "2g", 0, 0.5, 0.3588], ["O", "1c", 0.5, 0.5, 0.5], ["O", "1d", 0, 0, 0.5], ["Se", "2g", 0, 0.5, 0.8388]], "relaxed_in": "r²SCAN", "starting_structure": "a guess, made by putting other elements into another crystal's structure, and relaxing or resizing it with learned potentials"}, "ground_state": {"method": "r²SCAN", "program": "dft", "energy_above_hull_meV_per_atom": 0, "magnetic_order": "antiferromagnetic"}, "notes_on_the_results": {"notes": ["Two bands of one spin meet at the valence top, to within 5 meV.", "The magnetic cell is twice as large as the crystal's primitive cell. That folds the bands, so the next band can be the same one, brought from another wavevector.", "The remaining notes are on the crystal's structure and ground state.", "Learned potentials relaxed some other structures of this formula and put them higher, and DFT didn't calculate them, so one may still be lower.", "Without a U, the gap in r²SCAN of a compound with moments on an open d shell can be several times too narrow."]}, "run_times": {"this_property": ["r²SCAN single point with band energies, 6 runs (14 atoms, 147 k-points, spin-polarised): from 19 s (bands at 20 k-points) to 5.2 min (bands at 320 k-points) on 16 vCPUs, summing to 13 min.", "BoltzTraP2, band interpolation and Boltzmann transport (14 atoms, 12 bands, 395 irreducible k-points): 9 s on 4 vCPUs (AMD EPYC).", "Together these used 3.6 vCPU-hours."]}}